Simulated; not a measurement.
{"formula": "KCd4Sb3", "space_group": "R-3m", "property": "Bader charges", "method": {"name": "r²SCAN+rVV10, with Bader's analysis of the density", "program": "our DFT code", "known_error": "In our tests on over 100 crystals, our DFT code's and VASP's mean charges of an element differed by 0.01 e in the median, and by about 0.3 e at most, in perchlorates, where our DFT code's match a calculation with all the electrons."}, "notes": ["Sites are numbered by element in the order of the structure's list, and are given only where an element's atoms differ by 0.05 e or more.", "A Bader charge is not an oxidation state: in a salt it's usually smaller, and in an alloy it also counts how the atoms share the space.", "Our own script averages the atoms' charges, and gives any maximum of the density on a bond between two like atoms of a non-metal or metalloid to those atoms.", "Electrons between the atoms, as in an electride, count as an atom's unless the density has a maximum there.", "The values leave out spin–orbit coupling."], "caution": "The crystal's structure or ground state is in some doubt; see the notes after the results.", "values": {"mean_charges_e": {"K": 0.78, "Cd": 0.36, "Sb": -0.74}, "charges_of_unlike_sites_e": {"Cd1": 0.4, "Cd2": 0.33}, "mean_basin_volumes_Å3": {"K": 22.2, "Cd": 25.2, "Sb": 40.2}}, "structure": {"cell": {"a": 4.744, "c": 37.484}, "sites": [["K", "3a", 0, 0, 0], ["Cd", "6c", 0, 0, 0.1987], ["Cd", "6c", 0, 0, 0.412], ["Sb", "3b", 0, 0, 0.5], ["Sb", "6c", 0, 0, 0.2736]], "relaxed_in": "r²SCAN+rVV10", "starting_structure": "a guess, made by putting other elements into another crystal's structure, and relaxing or resizing it with learned potentials"}, "ground_state": {"method": "r²SCAN+rVV10", "program": "our DFT code", "energy_above_hull_meV_per_atom": 0, "magnetic_order": "none"}, "notes_on_the_results": {"notes": ["The remaining notes are on the crystal's structure and ground state.", "The ground state's bands, in r²SCAN+rVV10, touch or overlap only slightly, and that functional can close a real gap."]}, "run_times": {"this_property": ["Our DFT code, r²SCAN+rVV10 single point with Bader charges (8 atoms, 432 k-points): 43 s on 4 vCPUs (Intel Xeon)."]}}